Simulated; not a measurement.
{"title": "Ordered monolayers of R–COOH (R = butyl) on bare Cu₂O(111)", "method": "Plane-wave PAW DFT in VASP 6.6.1, at 0 K with no vibrations. rev-vdW-DF2 relaxed the structures, and r²SCAN+rVV10, optB88-vdW and BEEF-vdW are single points on those. The three vdW-DFs use VASP's recommended PAW datasets at 500 eV, and r²SCAN+rVV10 harder ones at 600 eV. The single points have real-space projectors, a dipole correction and on a metal a finer mesh of k-points than the relaxations. Smearing is Gaussian, of 0.15 eV on a metal and otherwise 0.03, and energies are extrapolated to none. At each density, rigid molecules with extended chains were packed from random starts, the learned potential PET-MAD-S with D3 relaxed and varied the best of those, and DFT relaxed the lowest few. The free molecule is the lowest of up to four conformers, with its chain extended. A second search on the potential began from the lowest arrangements of the heads and their protons that it had found with ethyl tails.", "known_errors": "This kind of calculation missed our marks against measured monolayers, each of which was compared at its measured density, or else at the one with the lowest energy per molecule. For 33 layers the change of work function was off by 0.5 to 0.6 eV (69 to 87%, by the functional), mostly too negative, which is about as poor as guessing one value. Only 8 of those were measured from a clean face, and there rev-vdW-DF2 was off by 0.4 eV (56%). The tilts of 22 were off by 23° (109%), mostly too large. The thicknesses of 13 were off by 18%, and the densities of 18 by 19%, both mostly too small. The energies are unchecked. A second, harder search of 55 random layers found a packing over 0.1 eV lower for 3 of them, by up to 0.3 eV (16%). It moved their changes of work function, which depend strongly on the packing, by about 0.14 eV (12%) on average, and by up to 1.6 eV. Finer k-points moved 16 layers' energies by at most 0.02 eV (0.3% on average). The layer is a perfect crystal with at most three molecules in its cell, on a flat face. So small a cell can space the heads unevenly, which overstates a layer's crowding. A real layer has disordered chains, domains and pinholes, and may rebuild the face, as thiolates do on Cu, Ag and Au by binding adatoms. The search started from the stated form of the head, with acidic protons free to move, so another form may be lower. No barrier to forming the layer, or to its falling apart, was calculated. The energies leave out the entropy that a gas loses on binding, and any solvent, so they don't by themselves say which density forms. ", "face": {"name": "bare Cu₂O(111)", "made": "The slab was cut from the bulk crystal, with 4 trilayers, of which the lowest 2 are held. Its back is bare and relaxed. It keeps the lattice constants of r²SCAN+rVV10, and was relaxed again in each layer's own cell.", "reference": "In some cells the clean face takes another form, which in rev-vdW-DF2 lowers its energy by 0.13 eV per nm², and changes its work function by -0.13 eV. The energies and changes of work function all count from that form, whose gain per area and vacuum level are from runs in one such cell.", "caveat": "This is the stoichiometric face, whose singly bonded Cu have sunk sideways, 1.6 Å from their sites, and move easily. A face without them may be more stable, and wasn't tried."}, "molecule": {"formula": "C₅H₁₀O₂", "smiles": "OC(=O)CCCC", "R": "butyl"}, "equation": "R–COOH → RCOO* + H*", "notation": "* marks what is on the face, and a negative energy is downhill from the clean face and the gas. The H* is on one of the face's anions. A tilt is from the face's normal, and the thickness runs from the clean face's highest atom to each molecule's highest, both other than H, and is averaged over the cell's molecules. The change of work function is that of the vacuum level over the face, against that under the slab. It leaves out band bending.", "layers": [{"molecules_per_nm²": 4.84, "area_per_molecule_Å²": 20.7, "molecules_in_the_cell": 3, "k_points": "2×3", "energy_of_the_equation_per_molecule_eV": {"rev-vdW-DF2": -1.53, "r²SCAN+rVV10": -1.66, "optB88-vdW": -1.76, "BEEF-vdW": -1.24}, "energy_per_area_in_rev-vdW-DF2_eV_per_nm²": -7.4, "change_of_work_function_eV": {"rev-vdW-DF2": -1.56, "r²SCAN+rVV10": -1.59, "optB88-vdW": -1.54, "BEEF-vdW": -1.42}, "tilt_of_each_tail_degrees": [46, 52, 35], "thickness_Å": 6.3, "gauche_bonds_within_the_cell's_tails": 0, "each_molecule's_bonds_to_the_face_Å": ["none", "O–Cu 1.86", "O–Cu 1.85"], "packings_relaxed_with_the_potential": 480, "DFT's_other_packings_above_it_eV_per_molecule": [0.01, 0.03, 0.12], "notes_on_the_results": {"doubts": ["Not every molecule has a bond to the face, going by distances.", "Protons moved as it relaxed. In each cell the molecules have given 2 to the face, where by the equation they give 3. The values are of the relaxed structure.", "One of the face's Cu has moved by 1.2 Å under the layer, and the values include that change of the face."]}}, {"molecules_per_nm²": 3.23, "area_per_molecule_Å²": 31.0, "molecules_in_the_cell": 1, "k_points": "3×3", "energy_of_the_equation_per_molecule_eV": {"rev-vdW-DF2": -1.77, "r²SCAN+rVV10": -1.9, "optB88-vdW": -1.97, "BEEF-vdW": -1.49}, "energy_per_area_in_rev-vdW-DF2_eV_per_nm²": -5.7, "change_of_work_function_eV": {"rev-vdW-DF2": -0.63, "r²SCAN+rVV10": -0.65, "optB88-vdW": -0.63, "BEEF-vdW": -0.51}, "tilt_of_each_tail_degrees": [73], "thickness_Å": 4.9, "gauche_bonds_within_the_cell's_tails": 0, "each_molecule's_bonds_to_the_face_Å": ["O–Cu 1.85"], "packings_relaxed_with_the_potential": 197, "DFT's_other_packings_above_it_eV_per_molecule": [0.07, 0.07], "notes_on_the_results": {"doubts": ["One of the face's Cu has moved by 1.3 Å under the layer, and the values include that change of the face."]}}], "between_the_densities": {"molecules_per_nm²_with_the_lowest_energy_per_molecule": {"rev-vdW-DF2": 3.23, "r²SCAN+rVV10": 3.23, "optB88-vdW": 3.23, "BEEF-vdW": 3.23}, "one_density_is_within_0.05_eV_of_the_lowest_in_every_method": true, "energy_of_each_added_molecule_eV": {"from 3.23 to 4.84 per nm²": {"rev-vdW-DF2": -1.0, "r²SCAN+rVV10": -1.2, "optB88-vdW": -1.4, "BEEF-vdW": -0.7}}, "note": "An added molecule's energy is a small difference between two layers, which magnifies their errors several times."}, "structure_of_one_layer": {"molecules_per_nm²": 3.23, "cell_Å": [[2.991, -5.181, 0.0], [2.991, 5.181, 0.0], [0.0, 0.0, 36.0]], "atoms_Å": ["O 3.50 1.74 1.00 held", "Cu 0.98 -0.50 2.22 held", "Cu 2.12 2.66 1.72 held", "Cu 1.95 -2.58 1.63 held", "Cu 3.38 0.08 1.69 held", "O 3.50 -1.71 2.11 held", "O 2.84 -4.79 3.47 held", "Cu 3.04 -1.50 3.91 held", "Cu 4.33 1.22 4.16 held", "Cu 1.33 1.23 4.21 held", "Cu 2.77 3.87 4.25 held", "O 2.84 2.11 4.84 held", "O 2.77 -1.35 5.78", "Cu 2.84 2.09 6.67", "Cu 1.29 -0.48 6.55", "Cu 4.26 -0.50 6.53", "Cu 2.78 -3.06 6.57", "O 5.77 0.38 7.25", "O 2.81 2.09 8.51", "Cu 2.59 5.40 9.10", "Cu 4.22 -2.22 8.89", "Cu 4.34 2.95 9.11", "Cu 2.79 0.30 8.95", "O 2.83 -1.36 9.80", "O 2.71 5.27 10.94", "C 2.11 4.72 11.94", "O 0.96 4.19 11.93", "C 2.90 4.76 13.24", "C 2.61 3.60 14.19", "C 3.00 2.23 13.62", "C 2.86 1.12 14.66", "H 2.66 5.72 13.72", "H 3.96 4.80 12.97", "H 3.18 3.78 15.13", "H 1.55 3.59 14.47", "H 2.37 2.01 12.75", "H 4.05 2.28 13.26", "H 3.05 0.13 14.22", "H 3.57 1.26 15.50", "H 1.84 1.11 15.09", "H 3.28 -1.19 10.82"]}, "run_times": ["rev-vdW-DF2 relaxation of a molecule in VASP, with the learned potential PET-MAD-S choosing the steps, 2 runs (17 atoms): 191 to 204 s each on 32 vCPUs (AMD EPYC).", "single points of a molecule in VASP, in rev-vdW-DF2, optB88-vdW, BEEF-vdW (17 atoms): 233 s on 32 vCPUs (AMD EPYC).", "single points of a molecule in VASP, in r²SCAN+rVV10 (17 atoms): 247 s on 32 vCPUs (Intel Xeon).", "search over packings with the learned potential PET-MAD-S and D3, 7 runs (81 to 99 atoms): 866 to 2,415 s each on 32 vCPUs (AMD EPYC, Intel Xeon).", "rev-vdW-DF2 relaxation in VASP, with the learned potential PET-MAD-S choosing the steps, 4 runs (99 atoms): 1,013 to 5,423 s each on 32 vCPUs (AMD EPYC).", "rev-vdW-DF2 relaxation in VASP, with the learned potential PET-MAD-S choosing the steps, 7 runs (24 to 48 atoms): 907 to 4,913 s each on 16 vCPUs (AMD EPYC, Intel Xeon).", "single points in VASP, in rev-vdW-DF2, optB88-vdW, BEEF-vdW (99 atoms): 887 s on 32 vCPUs (Intel Xeon).", "single points in VASP, in r²SCAN+rVV10, 4 runs (24 to 99 atoms): 263 to 1,815 s each on 32 vCPUs (AMD EPYC).", "single points in VASP, in rev-vdW-DF2, with spin (99 atoms): 869 s on 32 vCPUs (AMD EPYC).", "single points in VASP, in rev-vdW-DF2, optB88-vdW, BEEF-vdW, 3 runs (24 to 48 atoms): 627 to 1,459 s each on 16 vCPUs (AMD EPYC, Intel Xeon).", "search over packings with the learned potential PET-MAD-S and D3, 7 runs (35 to 41 atoms): 181 to 327 s each on 16 vCPUs (AMD EPYC, Intel Xeon).", "single points in VASP, in rev-vdW-DF2, with spin (41 atoms): 528 s on 16 vCPUs (AMD EPYC)."]}